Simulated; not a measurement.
{"formula": "Y2IrAl7Ge4", "space_group": "P-42_1m", "property": "orbital make-up of the electronic states", "method": {"name": "r²SCAN, with Löwdin's projections of the states", "program": "our DFT code", "known_error": "In our tests on 61 crystals, our DFT code and VASP agreed within 0.05 eV on a centre and 1 point on a share nine times in ten, but another choice of orbitals often changes a share by 10 to 60% of itself, and typically moves a centre by 0.1 eV, or by 0.3 for an early metal's d and 0.7 for a metal's p."}, "notes": ["Our DFT code projects the states on free atoms' orbitals, made orthogonal by Löwdin's method, and our own script averages over energy, so counts and shares are approximate.", "A shell's centre is the mean energy of the middle 80% of its filled states, over all its element's atoms, and its marks are the means around their 10% and 90% points. Its count includes its share of the bonds, so a formally empty shell has one too.", "Energies are from the Fermi level, and states are counted down to −12 eV, or −17 for Y 4d, Al 3p, Ge 4s and Ge 4p. A shell may have gaps between its marks, so its centre is a mean and needn't be a level. Weight in a distant band can pull a mark far out, and the centre too.", "Densities of states are of both spins, and are converged to about 5%, except beside narrow peaks and in dips. Those at the Fermi level are averaged over about 0.1 eV, so beside a steep edge they take in its tail.", "The rest of the states lies in shells that aren't named, such as most elements' outer s, or in no orbital, as between the atoms. Most metals' empty p shells aren't projected on, so their neighbours' counts and shares take in part of that weight.", "The d shell of Y is wide enough to take in part of the neighbours' states, so its weight in the filled states and at the Fermi level can be too high.", "These states are calculated without spin–orbit coupling, which would split Ir 5d."], "values": {"filled_shells": {"Y 4d": {"electrons_per_atom": 2.1, "centre_eV": -2.85, "lower_mark_eV": -7.7, "upper_mark_eV": -0.7}, "Ir 5d": {"electrons_per_atom": 8.3, "centre_eV": -3.74, "lower_mark_eV": -5.6, "upper_mark_eV": -1.9}, "Al 3p": {"electrons_per_atom": 2.0, "centre_eV": -4.3, "lower_mark_eV": -9.6, "upper_mark_eV": -1.0}, "Ge 4s": {"electrons_per_atom": 1.3, "centre_eV": -8.88, "lower_mark_eV": -10.9, "upper_mark_eV": -3.9}, "Ge 4p": {"electrons_per_atom": 3.1, "centre_eV": -3.17, "lower_mark_eV": -6.4, "upper_mark_eV": -1.0}}, "states_at_the_fermi_level_per_eV_per_atom": 0.18, "mean_states_per_eV_per_atom_in_ranges_from_the_fermi_level": {"−1.5 to 0 eV": 0.32, "−0.3 to 0 eV": 0.25, "0 to 0.3 eV": 0.27, "0 to 1.5 eV": 0.28}, "shares_at_the_fermi_level_percent": {"Al 3p": 43, "Ge 4p": 22, "Y 4d": 15, "Ir 5d": 3, "Ge 4s": 3, "the rest": 13}, "states_at_the_fermi_level_per_eV_per_atom_of_its_element": {"Y 4d": 0.2, "Ir 5d": 0.089, "Al 3p": 0.16, "Ge 4s": 0.022, "Ge 4p": 0.14}}, "structure": {"cell": {"a": 5.908, "c": 15.253}, "sites": [["Y", "4d", 0, 0, 0.262], ["Ir", "2a", 0, 0, 0], ["Al", "2c", 0, 0.5, 0.3546], ["Al", "4e", 0.2066, 0.7066, 0.5721], ["Al", "4e", 0.2436, 0.7436, 0.9116], ["Al", "4e", 0.2569, 0.7569, 0.089], ["Ge", "2c", 0, 0.5, 0.1929], ["Ge", "2c", 0, 0.5, 0.7949], ["Ge", "4e", 0.28, 0.78, 0.4119]], "relaxed_in": "r²SCAN", "starting_structure": "a guess, made by putting other elements into another crystal's structure, and relaxing or resizing it with learned potentials"}, "ground_state": {"method": "r²SCAN", "program": "our DFT code", "energy_above_hull_meV_per_atom": 19, "magnetic_order": "none"}, "notes_on_the_results": {"notes": ["Within 1.5 eV of the Fermi level the density of states, per eV and atom and averaged over about 0.1 eV, is highest (0.51) at the lower end of that range. Within 1.5 eV of the Fermi level it is lowest (0.089) at +0.60 eV."]}, "run_times": {"this_property": ["Our DFT code, r²SCAN single point with density of states (28 atoms, 108 k-points, 605-point k-mesh for the density of states): 83 s on 16 vCPUs (AMD EPYC)."]}}